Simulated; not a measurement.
{"material": "Pm-3m LaCd(100) on I4/mmm Sr₂TiO₄(001)", "family": "metals on semiconductors and insulators", "design": {"substrate": "Sr2TiO4", "film": "LaCd", "fit": 1}, "method": "One abrupt interface between two stoichiometric slabs in vacuum, at 0 K, with the film strained to the substrate. Indices are on the axes of each space group's standard setting. Each crystal was relaxed beforehand in r²SCAN+rVV10 in VASP. The learned potential PET-MAD ranked its faces and endings, and with D3 chose the arrangement, and but for magnetic metals and some other magnets set the film's thinning and inner displacements and each slab's far face, which DFT holds as they are. r²SCAN+rVV10 in our DFT code (PAW, 480 eV, dipole correction) relaxed up to 6 Å on each side of the interface, and the same atoms of each slab alone, for up to three pairs of endings. The values are those of the pair with the highest work of separation less the cost of its two cuts, which is the potential's less what the bare slabs gain in DFT. Band edges are those of the unstrained bulk crystals in HSE06, plus any spin–orbit shift from r²SCAN in VASP, lined up by the atoms' potentials in each slab's middle, and followed to the interface along any field there.", "check_against_measurements": {"summary": "The barriers were compared with published measurements on 249 pairs, whatever face was measured and with a pair's two barriers related by its measured gap, and were 0.45 eV off for electrons and 0.53 for holes (root mean square), with the largest misses on wide gaps. Their differences between two substrates under one metal beat predicting none, though for electrons only narrowly without the gaps of over 5 eV, but those between two metals on one substrate didn't: they were 0.44 eV off against 0.38, though 70% of those measured at 0.2 eV or more had the right sign. The works were compared with those of 62 pairs, mostly from liquid drops on ceramics or glass and then raised by 28% (the median by which the solid metals' calculated surface energies exceed their liquids' measured surface tensions), and were 0.76 J/m² too high on average, most of all on nitrides, SiC and diamond, and their differences were worse than predicting none (1.04 against 0.54 J/m²). The dipole is unchecked. Where two metals' barriers were calculated to differ by 0.65 eV or more, the measured difference was typically a third of that, so a ranking of metals is the calculation's, and may not hold in real contacts. The 25 electron barriers that were calculated at 0.6 eV or less, with 1.5 eV or more for holes, were 0.5 eV too low on average. About a fifth of the library was added after this comparison: most of its magnets, ordered alloys and semimetals, every crystal of over 24 atoms, and those with Pr, Nd or a noble gas. Eleven electron barriers with those metals, seven of them Cr's, were then 0.77 eV off, or 0.43 without Cr on BN, which was 2.2 eV too low. Three more were stopped unfinished.", "properties": {"electron barrier": {"bar": "missed, with an error in a change of substrate of 0.63 eV, against a bar of 0.40 and 1.31 for predicting no change", "least_change_taken_as_resolved": "0.65 eV"}, "hole barrier": {"bar": "missed, with an error in a change of substrate of 0.80 eV, against a bar of 0.40 and 1.71 for predicting no change", "least_change_taken_as_resolved": "0.8 eV"}}, "failed": {"a barrier's change between two metals on one substrate": "an error of 0.44 eV, against a bar of 0.40 and 0.38 for predicting no change", "work of separation": "an error in a change of 1.04 J/m², against a bar of 0.45 and 0.54 for predicting no change"}}, "known_limit": "Against measurements of liquid metals on crystals with a gap, this method's works of separation did worse than predicting no change. They are those of ideal, clean faces, and can be many times the measured ones, above all on diamond, SiC and nitrides. Our DFT code often warns that a k-mesh, which is shifted off Γ, lacks the crystal's symmetry. For 107 bulk crystals with that warning, the HSE06 gaps were within 0.1 eV of VASP's. Its effect on the slabs is untested.", "warnings": ["Nothing tests how far the two crystals would react in time, or whether this interface could be grown. Other faces, endings or oxygen contents can give very different values."], "caution": "Some of these results are doubtful; see the notes after them.", "substrate": {"formula": "Sr2TiO4", "space_group": "I4/mmm", "lattice_lengths_A": [3.881, 3.881, 12.579], "face": "(001)", "cells_in_the_ending": 1, "outer_planes_before_relaxing": "SrO, TiO₂ at 2.0 Å", "on_the_relaxed_bare_face": "each element's outermost atom lies at a depth of 0.0 Å for O, 0.2 Å for Sr and 1.9 Å for Ti", "hse06_gap_eV": 3.53, "r2scan_rvv10_gap_without_spin_orbit_coupling_eV": 2.43, "spin_orbit_coupling_included": true, "bare_ionisation_energy_eV": 4.86, "bare_electron_affinity_eV": 1.32}, "film": {"formula": "LaCd", "space_group": "Pm-3m", "lattice_lengths_A": [3.905, 3.905, 3.905], "face": "(100)", "cells_in_the_ending": 1, "outer_planes_before_relaxing": "La, Cd at 2.0 Å", "on_the_relaxed_bare_face": "each element's outermost atom lies at a depth of 0.0 Å for La and 1.8 Å for Cd", "note": "The lattice lengths are the unstrained crystal's, and the bare levels the strained film's.", "bare_work_function_eV": 2.94}, "fit": "1 cell of LaCd(100) on 1 of Sr₂TiO₄(001), with [001] along [010], in 15.1 Å² and 27 atoms; the film is strained by −0.6% and −0.6% in the plane and +1.1% along its normal", "values": {"electron_barrier_eV": -0.09, "hole_barrier_eV": 3.63, "work_of_separation_J_per_m2": 1.85, "shortest_distance_across_A": 2.29, "interface_dipole_eV": 1.71}, "standard_errors": {"electron_barrier_eV": 0.2, "hole_barrier_eV": 0.2, "interface_dipole_eV": 0.2}, "definitions": {"electron_barrier_eV": "The substrate's conduction edge less the Fermi level.", "hole_barrier_eV": "The Fermi level less the substrate's valence edge.", "work_of_separation_J_per_m2": "The energy to part the interface into two relaxed slabs, with the film still strained.", "shortest_distance_across_A": "The shortest distance between an atom of the substrate and one of the film.", "interface_dipole_eV": "How far joining raises the film's levels against the substrate's, from where a common vacuum level puts them.", "standard_errors": "Rough allowances for tied endings, a field in a slab, charge in r²SCAN's bands or a semimetal's gap on the k-mesh. They aren't statistical, and leave out the method's own error."}, "search": ["the learned potential PET-MAD, with D3's dispersion, relaxed 32 placings of 2 pairs of endings, and has a work of separation of 1.82 J/m² for this one", "Sr₂TiO₄ ends, before relaxing and in one cell of its face, in SrO, TiO₂ at 2.0 Å", "LaCd ends, before relaxing and in one cell of its face, in La, Cd at 2.0 Å"], "other_endings": ["in the same DFT with LaCd ending in Cd, La at 2.0 Å, which ranks 0.75 J/m² behind: electron barrier 0.42 eV, hole barrier 3.12 eV, dipole +2.16 eV and work of separation 1.09 J/m², with a bare work function of 3.89 eV for LaCd and Cd–O nearest across (its joined cell's furthest atom, of Cd, moved 0.15 Å; less sure, for charge in r²SCAN's own bands)"], "bonding": "shortest distance across 2.29 Å (La–O, the film's atom first); contacts within 1.17 times their covalent radii and 0.7 Å of both atoms' shortest: La–O 6.6 per nm² at 2.29 Å", "structure": {"cell_A": [[3.881, 0.0, 0.0], [0.0, 3.881, 0.0], [0.0, 0.0, 43.2]], "symbols": "O Sr Ti O O Sr O O Sr Ti O O Sr O O Sr Ti O O Sr O Cd La Cd La Cd La", "substrate_atoms": 21, "positions_from_the_learned_potential_A": [[3.87, 3.88, 7.26], [1.95, 1.95, 7.42], [0.0, 0.0, 9.2], [1.94, 0.0, 9.21], [3.88, 1.94, 9.21], [1.94, 1.94, 11.05], [3.88, 0.0, 11.21], [1.94, 1.94, 13.52], [0.0, 0.0, 13.68], [1.94, 1.94, 15.51], [0.0, 1.94, 15.51], [1.94, 0.0, 15.51], [0.0, 0.0, 17.34], [1.94, 1.94, 17.5], [0.0, 3.88, 19.84], [1.94, 1.94, 19.95], [0.0, 3.88, 21.77], [1.95, 3.88, 21.84], [0.01, 1.94, 21.84], [1.95, 1.94, 23.56], [0.01, 3.88, 23.91], [1.95, 1.92, 35.94], [0.01, 3.86, 34.1], [1.95, 1.93, 32.12], [0.01, 3.87, 30.15], [1.95, 1.93, 28.03], [0.01, 3.87, 26.2]], "relaxed_positions_A": [[3.87, 3.88, 7.26], [1.95, 1.95, 7.42], [0.0, 0.0, 9.2], [1.94, 0.0, 9.21], [3.88, 1.94, 9.21], [1.94, 1.94, 11.05], [3.88, 0.0, 11.21], [1.94, 1.94, 13.52], [0.0, 0.0, 13.68], [1.94, 1.94, 15.51], [0.0, 1.94, 15.51], [1.94, 0.0, 15.51], [0.0, 0.0, 17.34], [1.94, 1.94, 17.5], [0.0, 3.88, 19.82], [1.94, 1.94, 19.97], [0.0, 3.88, 21.74], [1.94, 3.88, 21.82], [0.0, 1.94, 21.82], [1.94, 1.94, 23.53], [0.0, 3.88, 23.91], [1.94, 1.92, 36.01], [0.0, 3.86, 34.16], [1.95, 1.93, 32.19], [0.01, 3.87, 30.11], [1.95, 1.93, 28.1], [0.0, 3.88, 26.2]], "largest_force_eV_per_A": 0.025}, "notes_on_the_results": {"warnings": ["The Fermi level has reached r²SCAN's own conduction band, whose carriers hold it back, so the barriers are less sure. The edges are read just behind the relaxed atoms.", "A negative barrier's size isn't reliable, since the edges were corrected after the charge had settled, and the k-mesh misses the band's extremum. It means that there is little or no barrier, and that the other is about the gap."]}, "run_times": ["structure search with the learned potential PET-MAD and D3 (27 atoms): 188 s on 16 vCPUs (AMD EPYC).", "r²SCAN+rVV10 potentials and edges of a bulk crystal in our DFT code (7 atoms): 4 s on 16 vCPUs (AMD EPYC).", "HSE06 band edges of a bulk crystal in our DFT code (7 atoms): 5 s on 16 vCPUs (AMD EPYC).", "r²SCAN+rVV10 relaxation of a slab in our DFT code, 3 runs (21 to 27 atoms): 37 to 97 s each on 16 vCPUs (Intel Xeon).", "r²SCAN+rVV10 single point of a slab in our DFT code, 2 runs (21 to 27 atoms): 28 to 49 s each on 16 vCPUs (Intel Xeon).", "r²SCAN+rVV10 relaxation of a slab in our DFT code, 2 runs (6 atoms): 40 to 109 s each on 16 vCPUs (AMD EPYC, Intel Xeon).", "r²SCAN+rVV10 single point of a slab in our DFT code, 3 runs (6 to 27 atoms): 21 to 289 s each on 16 vCPUs (Intel Xeon)."]}